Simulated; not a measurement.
{"material": "amorphous Si₅₆Ta₂₂Y₂₂ oxynitride with 23% N", "family": "silicate, aluminate and oxynitride glasses", "design": {"Al": 0, "Mg": 0, "Sr": 0, "La": 0, "Y": 22, "Sc": 0, "Ta": 22, "Ti": 0, "nitrogen": 23}, "nominal_atomic_percent": {"Si": 20.05, "Ta": 7.88, "Y": 7.88, "O": 49.44, "N": 14.77}, "method": "One small cell of this glass, which a learned potential quenched from the melt. r²SCAN in the DFT code relaxed the atoms without spin, in a cell whose volume the potential had set, and HSE06 was run on the result. A gap lies between a cell's highest filled and lowest empty levels at Γ, so tail and defect states count. The formation energy is from the elements' crystals and O₂ and N₂ molecules, with no correction. The quench is many orders of magnitude faster than any real melt's, and the glass has no hydrogen or pores, so a deposited film may be denser or lighter. This composition may crystallise, unmix or lose nitrogen when it is really melted.", "check_against_measurements": "None of these values has been checked against measurements.", "atoms_in_the_cell": {"N": 12, "O": 38, "Si": 16, "Ta": 6, "Y": 6}, "shows_crystalline_order": false, "formation_energy_ev_per_atom": -2.549, "r2scan_gap_ev": 2.652, "hse06_gap_ev": 3.56, "relaxation": {"converged": true, "steps": 11, "energy_change_ev": -0.308, "largest_force_left_ev_per_angstrom": 0.051}, "structure_from_the_learned_potential": {"cubic_cell_side_angstrom": 10.222, "positions_angstrom": {"N": [[6.887, 9.874, 2.36], [1.035, 7.224, 4.59], [8.723, 7.812, 4.601], [9.707, 8.391, 6.889], [0.734, 7.218, 9.415], [4.477, 9.679, 7.191], [0.161, 1.816, 1.791], [6.92, 0.928, 7.094], [9.184, 0.521, 9.116], [5.037, 1.434, 1.874], [6.907, 3.647, 6.623], [9.225, 3.188, 7.202]], "O": [[2.489, 2.037, 0.817], [2.968, 6.465, 2.109], [6.863, 7.844, 6.704], [1.158, 9.79, 9.879], [5.811, 9.048, 9.415], [5.178, 0.596, 4.814], [4.665, 8.204, 1.867], [5.748, 6.23, 9.878], [2.412, 2.396, 3.502], [6.802, 1.218, 10.113], [8.322, 6.525, 1.719], [2.919, 5.374, 9.958], [0.325, 9.938, 4.653], [6.619, 4.208, 1.082], [7.788, 4.795, 8.992], [5.396, 3.688, 8.926], [2.582, 6.85, 6.694], [5.625, 6.076, 2.661], [1.516, 4.209, 1.692], [0.37, 8.043, 2.005], [8.369, 1.734, 4.974], [3.744, 0.224, 9.835], [1.112, 4.743, 7.981], [8.61, 5.896, 6.703], [4.605, 2.303, 6.686], [3.682, 6.205, 4.45], [4.119, 4.159, 1.691], [9.957, 3.308, 9.78], [3.13, 10.084, 2.187], [3.388, 7.942, 9.049], [1.929, 4.595, 5.3], [9.727, 4.974, 3.24], [1.322, 2.066, 8.43], [4.567, 4.971, 6.715], [5.603, 3.694, 3.752], [7.807, 2.14, 2.137], [8.21, 8.425, 9.422], [4.795, 8.24, 4.212]], "Si": [[4.292, 9.293, 8.804], [8.334, 7.442, 6.246], [0.08, 8.482, 5.228], [0.342, 3.347, 8.216], [2.147, 6.157, 5.21], [1.623, 2.601, 2.159], [6.316, 4.765, 9.741], [6.674, 1.202, 1.52], [5.271, 0.741, 6.462], [5.353, 3.695, 7.284], [4.336, 7.026, 3.077], [5.567, 4.451, 2.373], [2.849, 5.038, 1.294], [3.67, 0.949, 1.06], [8.147, 4.525, 7.392], [7.938, 2.245, 6.401]], "Ta": [[7.327, 0.004, 8.797], [9.634, 6.826, 3.091], [0.443, 1.368, 10.044], [2.078, 6.289, 8.532], [5.081, 9.917, 3.113], [9.969, 8.756, 8.81]], "Y": [[8.985, 3.907, 1.518], [9.026, 0.587, 3.366], [2.245, 8.347, 0.969], [6.705, 7.69, 0.881], [4.805, 7.371, 6.303], [3.693, 3.483, 4.804]]}}, "structure_relaxed_by_dft": {"cubic_cell_side_angstrom": 10.222, "positions_angstrom": {"N": [[6.908, 9.922, 2.347], [1.036, 7.222, 4.544], [8.719, 7.745, 4.596], [9.714, 8.405, 6.865], [0.803, 7.23, 9.378], [4.545, 9.672, 7.213], [0.177, 1.806, 1.752], [6.952, 0.967, 7.108], [9.162, 0.493, 9.118], [5.038, 1.395, 1.844], [6.893, 3.698, 6.681], [9.221, 3.213, 7.236]], "O": [[2.476, 2.041, 0.76], [2.975, 6.501, 2.109], [6.845, 7.786, 6.686], [1.159, 9.777, 9.843], [5.861, 9.056, 9.476], [5.244, 0.562, 4.808], [4.687, 8.231, 1.91], [5.723, 6.226, 9.885], [2.428, 2.397, 3.466], [6.78, 1.277, 10.074], [8.333, 6.398, 1.677], [2.933, 5.377, 9.972], [0.288, 9.931, 4.612], [6.569, 4.215, 1.114], [7.765, 4.772, 9.072], [5.363, 3.689, 8.948], [2.545, 6.852, 6.672], [5.634, 6.103, 2.681], [1.521, 4.221, 1.681], [0.366, 7.935, 1.967], [8.343, 1.838, 4.976], [3.731, 0.153, 9.861], [1.148, 4.75, 7.997], [8.65, 5.906, 6.799], [4.624, 2.29, 6.669], [3.672, 6.136, 4.442], [4.093, 4.186, 1.773], [10.013, 3.308, 9.781], [3.113, 10.106, 2.191], [3.473, 7.9, 8.986], [1.87, 4.597, 5.281], [9.773, 4.929, 3.218], [1.293, 2.027, 8.376], [4.499, 4.948, 6.763], [5.618, 3.706, 3.788], [7.805, 2.201, 2.086], [8.23, 8.372, 9.371], [4.735, 8.24, 4.243]], "Si": [[4.348, 9.275, 8.823], [8.329, 7.414, 6.251], [0.077, 8.472, 5.176], [0.368, 3.353, 8.207], [2.115, 6.152, 5.194], [1.629, 2.61, 2.134], [6.271, 4.756, 9.776], [6.678, 1.235, 1.499], [5.309, 0.734, 6.45], [5.326, 3.69, 7.307], [4.324, 7.028, 3.117], [5.558, 4.466, 2.425], [2.85, 5.066, 1.311], [3.649, 0.952, 1.05], [8.145, 4.539, 7.469], [7.937, 2.318, 6.419]], "Ta": [[7.311, 0.037, 8.794], [9.619, 6.761, 3.099], [0.435, 1.363, 10.027], [2.134, 6.294, 8.515], [5.091, 9.911, 3.075], [9.963, 8.741, 8.775]], "Y": [[8.951, 4.015, 1.446], [9.041, 0.694, 3.398], [2.212, 8.366, 0.987], [6.705, 7.645, 0.91], [4.786, 7.364, 6.317], [3.651, 3.521, 4.821]]}}, "run_times": ["a learned potential's quench at 7 K/ps in LAMMPS, 4 melts to a run, 4 runs (399 to 400 atoms): 2,716 to 3,638 s each on 4 vCPUs (AMD EPYC, Intel Xeon).", "a learned potential's quench of 6 small cells in LAMMPS (78 atoms): 240 s on 4 vCPUs (AMD EPYC).", "r²SCAN relaxation, 6 runs (78 to 81 atoms): 41 to 125 s each on 16 vCPUs (AMD EPYC, Intel Xeon).", "r²SCAN single point, 6 runs (78 to 81 atoms): 5 to 12 s each on 16 vCPUs (AMD EPYC).", "HSE06 single point, 6 runs (78 to 81 atoms): 12 to 26 s each on 16 vCPUs (AMD EPYC)."]}